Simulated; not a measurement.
{"material": "P-3m1 CaCd₂As₂(0001) on P6₃/m AcCl₃(10-10)", "family": "junctions of semiconductors and insulators", "design": {"substrate": "AcCl3", "film": "CaCd2As2", "fit": 1}, "method": "One abrupt interface between two stoichiometric slabs in vacuum, at 0 K, with the film strained to the substrate. Indices are on the axes of each space group's standard setting. Each crystal was relaxed beforehand in r²SCAN+rVV10 in VASP. The learned potential PET-MAD ranked its faces and endings, and with D3 chose the arrangement, and but for magnetic metals and some other magnets set the film's thinning and inner displacements and each slab's far face, which DFT holds as they are. r²SCAN+rVV10 in our DFT code (PAW, 480 eV, dipole correction) relaxed up to 6 Å on each side of the interface, and the same atoms of each slab alone, for up to three pairs of endings. The values are those of the pair with the highest work of separation less the cost of its two cuts, which is the potential's less what the bare slabs gain in DFT. Band edges are those of the unstrained bulk crystals in HSE06, plus any spin–orbit shift from r²SCAN in VASP, lined up by the atoms' potentials in each slab's middle, and followed to the interface along any field there.", "check_against_measurements": {"summary": "The valence offsets were compared with published measurements on 103 pairs, whatever face was measured, and the conduction offsets on 40, many of them derived from measured gaps. They were 0.91 and 0.93 eV off (root mean square). Half of the valence offsets were within 0.38 eV, but 19 missed by over 1 eV, and the worst by 3.9 eV. Sorted afterwards, those with a face that is said to be made neutral by a partly filled plane, or with a warning of a field, did no better than predicting no change, and those with a gap of over 6 eV were about 1.2 eV off. The work and the dipole are unchecked. About a fifth of the library was added after this comparison: most of its magnets, ordered alloys and semimetals, every crystal of over 24 atoms, and those with Pr, Nd or a noble gas.", "properties": {"valence offset": {"bar": "missed, with a mean error in a change of 0.92 eV, against a bar of 0.35 and 1.76 for predicting no change", "least_change_taken_as_resolved": "0.95 eV"}, "conduction offset": {"bar": "missed, with a mean error in a change of 0.70 eV, against a bar of 0.35 and 1.42 for predicting no change", "least_change_taken_as_resolved": "0.95 eV"}}}, "warnings": ["Nothing tests how far the two crystals would react in time, or whether this interface could be grown. Other faces, endings or oxygen contents can give very different values."], "substrate": {"formula": "AcCl3", "space_group": "P6_3/m", "lattice_lengths_A": [7.61, 7.61, 4.552], "face": "(10-10)", "cells_in_the_ending": 1, "outer_planes_before_relaxing": "Cl, AcCl at 1.5 Å, Cl at 2.0 Å", "on_the_relaxed_bare_face": "each element's outermost atom lies at a depth of 0.0 Å for Cl and 1.7 Å for Ac", "hse06_gap_eV": 6.28, "r2scan_rvv10_gap_without_spin_orbit_coupling_eV": 5.55, "spin_orbit_coupling_included": true, "bare_ionisation_energy_eV": 8.66, "bare_electron_affinity_eV": 2.38}, "film": {"formula": "CaCd2As2", "space_group": "P-3m1", "lattice_lengths_A": [4.398, 4.398, 7.155], "face": "(0001)", "cells_in_the_ending": 1, "outer_planes_before_relaxing": "Cd, As at 0.9 Å, Ca at 2.6 Å", "on_the_relaxed_bare_face": "each element's outermost atom lies at a depth of 0.0 Å for Cd, 0.5 Å for As and 2.3 Å for Ca", "note": "The lattice lengths are the unstrained crystal's, and the bare levels the strained film's.", "hse06_gap_eV": 0.91, "r2scan_rvv10_gap_without_spin_orbit_coupling_eV": 0.77, "spin_orbit_coupling_included": true, "bare_ionisation_energy_eV": 4.36, "bare_electron_affinity_eV": 3.45}, "fit": "2 cells of CaCd₂As₂(0001) on 1 of AcCl₃(10-10), with [11-20] along [0001], in 34.6 Å² and 64 atoms; the film is strained by +3.5% and −0.1% in the plane and −1.0% along its normal", "values": {"valence_offset_eV": 3.78, "conduction_offset_eV": -1.59, "work_of_separation_J_per_m2": 0.34, "shortest_distance_across_A": 2.93, "interface_dipole_eV": -0.52, "alignment": "straddling (type I), with the lower conduction edge in CaCd₂As₂ and the higher valence edge in CaCd₂As₂"}, "standard_errors": {}, "definitions": {"valence_offset_eV": "The film's valence edge less the substrate's.", "conduction_offset_eV": "The film's conduction edge less the substrate's.", "work_of_separation_J_per_m2": "The energy to part the interface into two relaxed slabs, with the film still strained.", "shortest_distance_across_A": "The shortest distance between an atom of the substrate and one of the film.", "interface_dipole_eV": "How far joining raises the film's levels against the substrate's, from where a common vacuum level puts them."}, "search": ["the learned potential PET-MAD, with D3's dispersion, relaxed 32 placings, and has a work of separation of 0.51 J/m² for this one", "AcCl₃ ends, before relaxing and in one cell of its face, in Cl, AcCl at 1.5 Å, Cl at 2.0 Å", "CaCd₂As₂ ends, before relaxing and in one cell of its face, in Cd, As at 0.9 Å, Ca at 2.6 Å"], "other_endings": [], "bonding": "shortest distance across 2.93 Å (Cd–Cl, the film's atom first); contacts within 1.17 times their covalent radii and 0.7 Å of both atoms' shortest: As–Ac 2.9 per nm² at 3.62 Å", "structure": {"cell_A": [[4.552, 0.0, 0.0], [0.0, 7.61, 0.0], [0.0, 0.0, 60.48]], "symbols": "Cl Cl Ac Cl Cl Ac Cl Cl Cl Cl Ac Cl Cl Ac Cl Cl Cl Cl Ac Cl Cl Ac Cl Cl Cd As Ca As Cd Cd As Ca As Cd Cd As Ca As Cd Cd As Ca As Cd Cd As Ca As Cd Cd As Ca As Cd Cd As Ca As Cd Cd As Ca As Cd", "substrate_atoms": 24, "positions_from_the_learned_potential_A": [[1.14, 4.81, 7.32], [1.14, 1.81, 8.65], [3.42, 3.86, 9.01], [3.42, 6.85, 9.22], [1.14, 4.59, 10.86], [1.13, 0.01, 11.06], [3.42, 2.01, 11.37], [3.41, 6.41, 12.65], [1.14, 1.2, 13.8], [1.14, 5.6, 15.19], [3.41, 0.0, 15.42], [3.41, 3.0, 15.77], [1.14, 0.81, 17.27], [1.14, 3.8, 17.62], [3.41, 5.81, 17.84], [3.41, 2.61, 19.24], [1.14, 5.0, 20.39], [1.14, 1.82, 21.7], [3.41, 3.84, 21.98], [3.42, 6.87, 22.07], [1.14, 4.49, 23.8], [1.15, 7.55, 24.06], [3.43, 1.96, 24.44], [3.43, 6.26, 25.3], [1.15, 0.27, 53.16], [3.43, 1.5, 52.63], [3.43, 6.6, 50.84], [1.15, 0.26, 49.17], [3.43, 1.5, 48.28], [1.15, 0.26, 46.38], [3.43, 1.51, 45.46], [3.43, 6.59, 43.79], [1.15, 0.26, 42.12], [3.43, 1.5, 41.2], [1.15, 0.26, 39.3], [3.43, 1.51, 38.38], [3.43, 6.59, 36.71], [1.15, 0.26, 35.04], [3.43, 1.5, 34.11], [1.15, 0.26, 32.21], [3.42, 1.5, 31.32], [3.41, 6.61, 29.65], [1.15, 0.29, 27.64], [3.43, 1.6, 27.28], [3.43, 4.07, 53.16], [1.15, 5.31, 52.63], [1.16, 2.79, 50.84], [3.43, 4.06, 49.17], [1.15, 5.31, 48.28], [3.43, 4.07, 46.38], [1.15, 5.32, 45.46], [1.15, 2.79, 43.79], [3.43, 4.06, 42.12], [1.15, 5.31, 41.2], [3.43, 4.07, 39.3], [1.15, 5.32, 38.38], [1.15, 2.79, 36.71], [3.43, 4.06, 35.04], [1.15, 5.31, 34.11], [3.43, 4.07, 32.21], [1.15, 5.32, 31.31], [1.14, 2.75, 29.7], [3.42, 4.06, 28.11], [1.14, 5.23, 27.38]], "relaxed_positions_A": [[1.14, 4.81, 7.32], [1.14, 1.81, 8.65], [3.42, 3.86, 9.01], [3.42, 6.85, 9.22], [1.14, 4.59, 10.86], [1.13, 0.01, 11.06], [3.42, 2.01, 11.37], [3.41, 6.41, 12.65], [1.14, 1.2, 13.8], [1.14, 5.6, 15.19], [3.41, 0.0, 15.42], [3.41, 3.0, 15.77], [1.14, 0.81, 17.27], [1.14, 3.8, 17.62], [3.41, 5.81, 17.84], [3.41, 2.61, 19.24], [1.14, 5.0, 20.39], [1.14, 1.82, 21.79], [3.42, 3.84, 21.99], [3.42, 6.84, 22.18], [1.14, 4.56, 23.81], [1.14, 7.56, 24.15], [3.42, 2.01, 24.49], [3.42, 6.28, 25.42], [1.14, 0.26, 53.29], [3.42, 1.5, 52.76], [3.43, 6.59, 50.97], [1.14, 0.26, 49.31], [3.42, 1.5, 48.41], [1.15, 0.26, 46.51], [3.42, 1.51, 45.59], [3.42, 6.59, 43.92], [1.15, 0.25, 42.25], [3.42, 1.5, 41.33], [1.15, 0.26, 39.43], [3.42, 1.51, 38.51], [3.42, 6.59, 36.84], [1.15, 0.25, 35.17], [3.42, 1.5, 34.25], [1.15, 0.26, 32.35], [3.42, 1.5, 31.44], [3.42, 6.61, 29.77], [1.14, 0.29, 27.76], [3.42, 1.58, 27.39], [3.42, 4.07, 53.29], [1.14, 5.31, 52.76], [1.15, 2.79, 50.97], [3.42, 4.06, 49.31], [1.15, 5.31, 48.41], [3.42, 4.07, 46.51], [1.15, 5.31, 45.59], [1.15, 2.78, 43.92], [3.42, 4.06, 42.25], [1.15, 5.31, 41.33], [3.42, 4.07, 39.43], [1.15, 5.31, 38.51], [1.15, 2.78, 36.84], [3.42, 4.06, 35.17], [1.15, 5.31, 34.25], [3.42, 4.07, 32.35], [1.14, 5.31, 31.43], [1.14, 2.74, 29.8], [3.42, 4.06, 28.22], [1.15, 5.23, 27.5]], "largest_force_eV_per_A": 0.049}, "run_times": ["structure search with the learned potential PET-MAD and D3 (64 atoms): 118 s on 16 vCPUs (AMD EPYC).", "r²SCAN+rVV10 potentials and edges of a bulk crystal in our DFT code (8 atoms): 9 s on 16 vCPUs (Intel Xeon).", "HSE06 band edges of a bulk crystal in our DFT code (8 atoms): 82 s on 16 vCPUs (AMD EPYC).", "r²SCAN+rVV10 potentials and edges of a bulk crystal in our DFT code (5 atoms): 4 s on 16 vCPUs (AMD EPYC).", "HSE06 band edges of a bulk crystal in our DFT code (5 atoms): 9 s on 16 vCPUs (AMD EPYC).", "r²SCAN+rVV10 relaxation of a slab in our DFT code, 2 runs (24 to 64 atoms): 78 to 512 s each on 16 vCPUs (AMD EPYC, Intel Xeon).", "r²SCAN+rVV10 single point of a slab in our DFT code, 2 runs (24 to 64 atoms): 25 to 659 s each on 16 vCPUs (AMD EPYC).", "r²SCAN+rVV10 relaxation of a slab in our DFT code (40 atoms): 22 s on 16 vCPUs (AMD EPYC).", "r²SCAN+rVV10 single point of a slab in our DFT code (40 atoms): 44 s on 16 vCPUs (AMD EPYC)."]}